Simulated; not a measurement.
{"series": "Substitutes for Cu, and its vacancy, at the 1/2⟨110⟩ 60° dislocation in Cu", "what_changes": "the defect", "about": "These values are gathered from the members' own records, and the series may have further members that aren't given here. A pair of members is compared in the methods that have both. The methods disagree on it if two put it in opposite orders, each by more than any stated margin, and it's otherwise too close to tell if one is within that margin. Signs are counted likewise. A percentage is null where the mean size is within the margin. Agreement between methods doesn't show that they're right.", "quantities": [{"quantity": "the binding energy at the best place found, in eV (positive for attraction)", "methods_and_checks": ["Plane-wave PAW DFT, on periodic arrays of dislocations 1 to 4 nm apart. PBEsol relaxed the structures, or RPBE those of Fe, Co and Ni, and the other methods are single points. This kind of calculation narrowly missed its check against measurements. r²SCAN gave 9 of 13 bindings within a factor of 1.5 (median error 18%), while H in Al, N in Fe, O in Ta and Ag in Al were 36 to 70% too weak. Differences between like cases had 13 of 16 signs right, but a median error of 53%, where 50% was allowed. That covers only the hosts Al, Fe, Ni, Cu, Ag, Ta and W."], "members": [{"member": "vacancy"}, {"member": "Mg"}, {"member": "Al", "PBEsol": 0.12, "r²SCAN": 0.1, "RPBE": 0.04}, {"member": "Si", "PBEsol": 0.14, "r²SCAN": 0.14, "RPBE": 0.13}, {"member": "P"}, {"member": "S"}, {"member": "Ar"}, {"member": "Sc", "RPBE": 0.4}, {"member": "Ti"}, {"member": "V", "PBEsol": 0.12, "RPBE": 0.11}, {"member": "Cr", "PBEsol": 0.14, "r²SCAN": 0.2, "RPBE": 0.14}, {"member": "Mn", "PBEsol": 0.1, "RPBE": 0.1}, {"member": "Fe", "note": "Its record lists doubts.", "PBEsol": 0.01, "r²SCAN": 0.07, "RPBE": 0.02}, {"member": "Co", "note": "Its record lists doubts.", "PBEsol": 0.02, "r²SCAN": 0.01, "RPBE": 0.03}, {"member": "Ni", "PBEsol": 0.04, "r²SCAN": 0.04, "RPBE": 0.04}, {"member": "Zn", "PBEsol": 0.09, "r²SCAN": 0.08, "RPBE": 0.06}, {"member": "Ga", "PBEsol": 0.12, "r²SCAN": 0.11, "RPBE": 0.07}, {"member": "Ge", "RPBE": 0.1}, {"member": "Y"}, {"member": "Zr"}, {"member": "Nb"}, {"member": "Mo", "RPBE": 0.1}, {"member": "Ru", "PBEsol": 0.08, "r²SCAN": 0.07, "RPBE": 0.03}, {"member": "Rh", "PBEsol": 0.09, "r²SCAN": 0.09, "RPBE": 0.06}, {"member": "Pd", "RPBE": 0.13}, {"member": "Ag"}, {"member": "In"}, {"member": "Sb"}, {"member": "Hf", "PBEsol": 0.5}, {"member": "Ta"}, {"member": "W", "r²SCAN": 0.14, "RPBE": 0.07}, {"member": "Re", "PBEsol": 0.09, "r²SCAN": 0.08, "RPBE": 0.01}, {"member": "Os", "PBEsol": 0.07, "r²SCAN": 0.06, "RPBE": 0.0}, {"member": "Ir", "PBEsol": 0.08, "r²SCAN": 0.07, "RPBE": 0.02}, {"member": "Pt", "RPBE": 0.09}, {"member": "Au"}, {"member": "Bi"}]}]}